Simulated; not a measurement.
{"formula": "IrOCl3", "space_group": "P4_2/mnm", "property": "altermagnetism and spin splitting", "method": {"name": "r²SCAN+rVV10", "program": "dft", "known_error": "Its classing of a given order agreed with a second analysis for all 137 antiferromagnets in our tests, so it is as sure as the calculated order and structure."}, "notes": ["These values belong to the calculated collinear order, which may well not be the real one, and another order would have others.", "The values leave out spin–orbit coupling.", "The remaining notes are on the crystal's structure and ground state.", "Without a U, r²SCAN+rVV10 can turn an insulating oxide or halide with moments into a metal.", "r²SCAN+rVV10 can give a metal moments that are too large, or that the real one lacks, and can choose the wrong order."], "caution": "The crystal's structure or ground state is in some doubt; see the notes after the results.", "structure": {"cell": {"a": 10.489, "c": 3.657}, "sites": [["Ir", "4f", 0.1205, 0.1205, 0], ["O", "4g", 0.3831, 0.6169, 0], ["Cl", "4g", 0.1096, 0.8904, 0], ["Cl", "8i", 0.1155, 0.3386, 0]], "relaxed_in": "r²SCAN+rVV10", "starting_structure": "a guess, made by putting other elements into another crystal's structure, and relaxing or resizing it with learned potentials"}, "values": {"is_altermagnet": false, "largest_spin_moment_within_a_sphere_μB": 0.13}, "ground_state": {"method": "r²SCAN+rVV10", "program": "dft", "energy_above_hull_meV_per_atom": 19, "magnetic_order": "antiferromagnetic", "kind_of_order_is_decided_in_this_method": false}, "notes_on_the_results": {"notes": ["In the calculated order, spins are opposed in all of the Ir–Ir pairs at 3.58 Å and in all at 3.66 Å. The real crystal's pattern can be another.", "It isn't an altermagnet, since a translation takes one spin's atoms to the other's, which makes the two spins' bands the same at every k-point. None of the orders that were searched is one.", "The remaining notes are on the crystal's structure and ground state.", "Learned potentials relaxed some other structures of this formula and put them higher, and DFT didn't calculate them, so one may still be lower.", "The magnetic order is undecided, since the lowest states are too close to rank with confidence.", "Spin–orbit coupling takes the ground state's density of states at the Fermi level from 0.49 to 0.80 per eV per atom. So large a change may come from a sharp peak, and is then unreliable.", "Spin–orbit coupling takes the ground state's largest spin moment from 0.27 to 0.04 μB."]}}